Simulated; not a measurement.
{"formula": "Ac2InSbO7", "space_group": "Imma", "property": "orbital make-up of the electronic states", "method": {"name": "r²SCAN, with Löwdin's projections of the states", "program": "our DFT code", "known_error": "In our tests on 61 crystals, our DFT code and VASP agreed within 0.05 eV on a centre and 1 point on a share nine times in ten, but another choice of orbitals often changes a share by 10 to 60% of itself, and typically moves a centre by 0.1 eV, or by 0.3 for an early metal's d and 0.7 for a metal's p."}, "notes": ["Our DFT code projects the states on free atoms' orbitals, made orthogonal by Löwdin's method, and our own script averages over energy, so counts and shares are approximate.", "A shell's centre is the mean energy of the middle 80% of its filled states, over all its element's atoms, and its marks are the means around their 10% and 90% points. Its count includes its share of the bonds, so a formally empty shell has one too.", "What a shell has below the lowest energy that is counted, as in the 2s bands of N, O and F, is left out, so its count can be short.", "Energies are from the valence-band top, and states are counted down to −12 eV, or −17 for In 5s and Sb 5s. A shell may have gaps between its marks, so its centre is a mean and needn't be a level. Weight in a distant band can pull a mark far out, and the centre too.", "The shares of the highest filled and the lowest empty state are means over any states that are degenerate with them. Those within 0.3 eV can differ, since a flatter band nearby can outweigh that state.", "The d shell of Ac is wide enough to take in part of the neighbours' states, so its weight in the filled states can be too high.", "The f shell of Ac is empty in the free atom, so its count is mixed in from other states, and its weight in the filled states depends much on the projection.", "These states are calculated without spin–orbit coupling, which would split In 5p and Sb 5p.", "The remaining notes are on the crystal's structure and ground state.", "The gap in r²SCAN is typically 20 to 30% too narrow, by our tests."], "caution": "Some of these results are doubtful; see the notes after them.", "values": {"filled_shells": {"In 5s": {"electrons_per_atom": 0.5, "centre_eV": -4.36, "lower_mark_eV": -6.1, "upper_mark_eV": -2.3}, "In 5p": {"electrons_per_atom": 0.7, "centre_eV": -2.71, "lower_mark_eV": -4.5, "upper_mark_eV": -1.3}, "Ac 6d": {"electrons_per_atom": 1.0, "centre_eV": -2.38, "lower_mark_eV": -4.2, "upper_mark_eV": -1.0}, "Ac 5f": {"electrons_per_atom": 0.4, "centre_eV": -1.97, "lower_mark_eV": -5.2, "upper_mark_eV": -0.7}, "Sb 5s": {"electrons_per_atom": 0.7, "centre_eV": -7.73, "lower_mark_eV": -9.1, "upper_mark_eV": -5.4}, "Sb 5p": {"electrons_per_atom": 1.1, "centre_eV": -4.31, "lower_mark_eV": -5.8, "upper_mark_eV": -2.8}, "O 2p": {"electrons_per_atom": 4.9, "centre_eV": -1.95, "lower_mark_eV": -4.5, "upper_mark_eV": -0.6}}, "shares_within_0.3_eV_of_the_valence_band_top_percent": {"O 2p": 93, "Ac 5f": 1, "the rest": 5}, "shares_within_0.3_eV_of_the_conduction_band_bottom_percent": {"O 2p": 23, "Sb 5s": 21, "In 5s": 13, "Ac 6d": 2, "the rest": 40}, "shares_of_the_highest_filled_state_percent": {"O 2p": 95, "the rest": 4}, "shares_of_the_lowest_empty_state_percent": {"Sb 5s": 20, "O 2p": 20, "In 5s": 14, "Ac 6d": 2, "the rest": 44}}, "structure": {"cell": {"a": 7.692, "b": 7.804, "c": 10.987}, "sites": [["In", "4c", 0.25, 0.25, 0.25], ["Ac", "4a", 0, 0, 0], ["Ac", "4d", 0.25, 0.25, 0.75], ["Sb", "4b", 0, 0, 0.5], ["O", "4e", 0, 0.25, 0.1607], ["O", "4e", 0, 0.25, 0.5622], ["O", "4e", 0, 0.25, 0.8741], ["O", "16j", 0.1896, 0.0346, 0.3783]], "relaxed_in": "r²SCAN", "starting_structure": "a guess, made by putting other elements into another crystal's structure, and relaxing or resizing it with learned potentials"}, "ground_state": {"method": "r²SCAN", "program": "our DFT code", "energy_above_hull_meV_per_atom": 0, "magnetic_order": "none"}, "notes_on_the_results": {"notes": ["The rest of the states lies in shells that aren't named, such as most elements' outer s, or in no orbital, as between the atoms. At the conduction-band bottom it is so large that the named shells are a poor description. Most metals' empty p shells aren't projected on, so their neighbours' counts and shares take in part of that weight."]}, "run_times": {"this_property": ["Our DFT code, r²SCAN single point with density of states (22 atoms, 4×4×4 k-mesh, 9×9×9 k-mesh for the density of states): 76 s on 16 vCPUs (Intel Xeon)."]}}